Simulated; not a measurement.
{"step": "HCOOH* → COOH* + H*", "face": "Ir(211)", "method": "r²SCAN+rVV10 single points in two plane-wave PAW programs, our DFT code and VASP 6.6.1 (at 600 eV, mostly on its GW or hard potentials, with real-space projectors and from a rough start in RPBE), on a saddle and the minima on its two sides, as rev-vdW-DF2 made them from a learned potential's path. They share the slab of 72 atoms, the k-mesh and the smearing. Both values are without spin, so that they can be compared. rev-vdW-DF2 found no moment at the saddle, though r²SCAN may have a lower, magnetic state. The minima needn't be the lowest states of the reactants and products, and a star marks what is adsorbed. This tests the programs, and says nothing of the functional's own error.", "bonded": {"before": "O to 1 Ir; C to 1 Ir", "top": "O to 1 Ir; C to 1 Ir", "after": "O to 1 Ir; C to 1 Ir; H to 2 Ir"}, "top_above_the_minimum_before_it_eV": {"our DFT code": 0.012, "VASP": 0.014, "difference": "0.002 eV, of values near zero"}, "top_above_the_minimum_after_it_eV": {"our DFT code": 1.182, "VASP": 1.179, "difference": "0.003 eV, 0.3% of their mean size"}, "run_times": ["r²SCAN+rVV10 single point on a slab in our DFT code, with a search for lower electronic states, 3 runs (77 atoms): 181 to 233 s each on 16 vCPUs (AMD EPYC)."]}